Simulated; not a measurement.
{"reaction": "MoH2Cp2 + SiH(NH2)3 → MoH3Cp + Si(NH2)3(cyclo[CHCHCHCHCH])", "site": "SiH(NH2)3 stands for a hydride on nitride. The surface is silicon nitride.", "what": "Exchange. It breaks Mo–C and Si–H, and makes Mo–H and Si–C.", "abbreviations": {"Cp": "cyclopentadienyl, C5H5"}, "about": "In area-selective deposition, unwanted growth often starts at a few sites or flaws of the surface that should stay bare. This is one first reaction at such a site, of a precursor, a fragment of one, an inhibitor, a co-reactant or a by-product. The second reactant is a small molecule that stands for one site of a surface, and its other groups only cap the bonds that would go on into the solid. It's free in the gas, so it lacks the solid's stiffness, crowding and neighbouring sites, and a cap that bends round and binds can set a value or a trend. Each molecule is taken as a monomer, though some dimerise, as many of Al's do. The entropies and rates are those of two free molecules, so they don't give a chance of sticking to a surface. The reaction was listed by rule, so the same pair may react faster in another way, and its molecules may never have been made. A complex may be held by a cap, and needn't be the lowest. Formulas show which atoms were joined at the start, and no multiple bonds.", "method": {"program": "PySCF 2.15.1, in Gaussian basis sets with density fitting. Elements beyond Kr have scalar-relativistic core potentials, and lighter ones no relativity.", "search": "The learned potential OrbMol-v2 searched each molecule's shapes, conformers and spins. It sought the path from random guesses with the bonds half made, and by drawing the free molecules together, and followed each saddle down on both sides. Isomers of one complex are taken to interconvert freely.", "structures": "The lowest few forms of each molecule and the lowest path's saddles were relaxed in ωB97X-D3(BJ), in def2-TZVP with def2-SVP on C and H. So were that path's intermediates, and the reactants' complex and the deepest one where the potential binds them by over 34 kJ/mol, in one whole spin. That functional also gave the harmonic vibrations (by finite differences), the dipoles, the Mayer bond orders and the Hirshfeld charges, whose free atoms are spherical, spin-restricted Hartree–Fock ones.", "energies": "Single points on those structures in def2-TZVPD, with no counterpoise correction. ωB97M-V is the main method, and each molecule has the spin that is lowest in it. Open shells are unrestricted, and so is a singlet saddle, pair's complex or molecule with a partly filled d shell, where ωB97X-D3(BJ) finds that lower. Those states were tested for stability only in that functional, from which the others start. The d⁰ molecules of Cr, Ru and Os were tested too, unless a doubt says otherwise, but are taken as open shells only where all four functionals prefer that by 8 kJ/mol or more, since exact exchange favours it. Other singlet molecules are restricted and untested. r²SCAN has no exact exchange, and usually puts barriers too low. Spin–orbit coupling is left out, but for the levels of free O, OH and halogen atoms, which are from separate first-order PBE0 runs in our DFT code.", "thermal_terms": "Ideal gases at 1 bar, of rigid rotors with unscaled harmonic vibrations, each in one conformer. The entropy of modes under about 100 cm⁻¹ is damped by Grimme's formula. All the methods share these terms.", "rates": "Transition-state theory from the free reactants over each saddle, with Eckart's tunnelling. That is in series with their meeting, as hard spheres 5 Å across, and with the products' parting, by detailed balance with such a meeting (or for a single product, with its falling apart at kT/h). They're forward rates, in the limit of high pressure, with any complex in a steady state. An error of 10 kJ/mol changes one eightfold at 300 °C. The shared entropies' error can be tenfold too, and isn't in the spread."}, "known_errors": ["Against measurements on small molecules, ωB97M-V missed three of our five marks. Its reaction enthalpies are off by 7 kJ/mol on average (8%) in 27 cases with no transition metal, which passed, and by 20 (24%) in 14 with one, which missed. Its 16 rates of abstraction are off threefold on average, which passed. Its 12 other rates are off twentyfold, and their changes between like cases by 106%, which missed. The worst are its only two of transition metals: Ti(NMe2)4 with NH3 is ten million times too slow, for no known reason, and Fe(CO)4 with H2, which changes spin, 20,000 times too fast. Its 20 activation energies are off by 7 kJ/mol (42%), which missed. In that order CCSD(T), which lacks that Ti case, is off by 6%, 16%, elevenfold, eightfold and 21%. Four more cases have no calculated rate. Nearly all the rates are of silanes and germanes, and none is of Mo, W, Ru, Rh or Ir, nor of an exchange between centres, a silylation, an addition to an oxo or a transfer of O.", "In 47 random cases with a rate, most of them small, a separate search from other random starts gave one over ten times higher in 1 (2%), by 300,000 times, and over ten times lower in 2.", "DFT refines only the potential's lowest saddle for a stage, unless that fails. ", "No site's model was checked against a measurement on a surface. So a small difference between two sites may be chance."], "molecules": {"MoH2Cp2": {"spin": "singlet", "reacting_bonds": ["Mo–C 2.22 Å, order 0.54; summed over that group's 5 donor atoms, 2.41"], "charges_e": ["Mo +0.35"], "dipole_D": 1.38, "symmetry_number": 2}, "SiH(NH2)3": {"spin": "singlet", "reacting_bonds": ["Si–H 1.49 Å, order 0.95"], "charges_e": ["Si +0.42"], "dipole_D": 1.11, "symmetry_number": 1}, "MoH3Cp": {"spin": "triplet", "other_spins_over_it_kJ_mol": {"singlet": {"ωB97M-V": 10.3, "PW6B95-D3(BJ)": 0.7, "PBE0-D3(BJ)": 14.0, "r²SCAN-D4": 15.9}}, "reacting_bonds": ["Mo–H 1.71 Å, order 0.91"], "charges_e": ["Mo +0.40"], "dipole_D": 3.68, "symmetry_number": 1}, "Si(NH2)3(cyclo[CHCHCHCHCH])": {"spin": "singlet", "reacting_bonds": ["Si–C 1.91 Å, order 0.92"], "charges_e": ["Si +0.45"], "dipole_D": 1.3, "symmetry_number": 1}}, "reaction_enthalpy_at_298_K_kJ_mol": {"ωB97M-V": 297.1, "PW6B95-D3(BJ)": 321.5, "PBE0-D3(BJ)": 300.2, "r²SCAN-D4": 293.7, "range": "27.8 kJ/mol, 9% of their mean size", "signs": "agree"}, "of_which_zero_point_kJ_mol": -19.4, "reaction_entropy_at_298_K_J_mol_K": 68.2, "ωB97M-V_reaction_free_energy_at_1_bar_kJ_mol": {"100 °C": 271.8, "200 °C": 265.0, "300 °C": 258.0, "400 °C": 251.0}, "paths": [{"whole_spin": "singlet", "tries": 124, "path": "The lowest found. A lower one may exist.", "stages": [{"saddle_between": "the reactants' complex and the products' complex, by descents on the potential, whose saddle is like this one", "imaginary_mode_cm-1": "165i", "enthalpy_over_the_free_reactants_at_298_K_kJ_mol": {"ωB97M-V": 209.7, "PW6B95-D3(BJ)": 203.9, "PBE0-D3(BJ)": 193.5, "r²SCAN-D4": 193.4, "range": "16.3 kJ/mol, 8% of their mean size", "signs": "agree"}, "of_which_zero_point_kJ_mol": 4.6, "entropy_at_298_K_J_mol_K": -192.1, "parting": ["Mo–C 2.39 Å, order 0.42", "Si–H 1.63 Å, order 0.49"], "forming": ["Mo–H 1.79 Å, order 0.43", "Si–C 2.41 Å, order 0.41"], "other_bonds_between_the_two": ["Mo–Si 2.60 Å, order 0.41", "Mo–N 2.24 Å, order 0.43"], "charge_on_the_first_reactants_atoms_e": -0.15, "structure_Å": "Mo 0.00 0.00 0.00; C -1.38 -0.85 -1.53; H -1.04 -1.30 -2.46; C -1.69 0.55 -1.32; H -1.64 1.34 -2.07; C -2.15 0.67 0.03; H -2.45 1.59 0.53; C -2.16 -0.63 0.63; H -2.45 -0.85 1.65; C -1.67 -1.55 -0.32; H -1.55 -2.62 -0.16; C 1.67 0.54 -1.63; H 0.83 -0.15 -1.90; C 2.92 -0.16 -1.96; H 3.19 -1.14 -1.56; C 3.64 0.60 -2.83; H 4.63 0.36 -3.24; C 2.89 1.81 -3.13; H 3.21 2.60 -3.81; C 1.70 1.76 -2.44; H 0.90 2.50 -2.50; H -0.10 -0.16 1.67; H 0.69 -1.54 0.02; N 3.55 2.10 0.03; H 4.45 1.83 0.41; H 3.62 2.29 -0.96; Si 2.21 1.23 0.61; H 1.60 -0.27 0.75; N 2.68 1.04 2.26; H 3.29 1.68 2.74; H 2.23 0.37 2.86; N 0.66 2.08 0.51; H 0.33 2.46 1.38; H 0.55 2.73 -0.25"}], "lowest_complexes_found": [{"what": "the products' complex", "enthalpy_over_the_free_reactants_at_298_K_kJ_mol": {"ωB97M-V": 63.7, "PW6B95-D3(BJ)": 70.2, "PBE0-D3(BJ)": 53.0, "r²SCAN-D4": 54.7, "range": "17.2 kJ/mol, 28% of their mean size", "signs": "agree"}, "entropy_at_298_K_J_mol_K": -187.2, "parting": ["Mo–C 2.23 Å, order 0.55; summed over that group's 5 donor atoms, 2.52", "Si–H 2.64 Å, order 0.00"], "forming": ["Mo–H 1.66 Å, order 0.84", "Si–C 1.88 Å, order 0.99"], "charge_on_the_first_reactants_atoms_e": 0.04}]}, {"whole_spin": "triplet", "tries": 263, "path": "The lowest found. A lower one may exist.", "stages": [{"saddle_between": "the reactants' complex and the products' complex, by descents in DFT", "imaginary_mode_cm-1": "213i", "enthalpy_over_the_free_reactants_at_298_K_kJ_mol": {"ωB97M-V": 264.6, "PW6B95-D3(BJ)": 268.3, "PBE0-D3(BJ)": 251.0, "r²SCAN-D4": 239.2, "range": "29.1 kJ/mol, 11% of their mean size", "signs": "agree"}, "of_which_zero_point_kJ_mol": -5.5, "entropy_at_298_K_J_mol_K": -156.6, "parting": ["Mo–C 2.35 Å, order 0.47; summed over that group's 5 donor atoms, 1.19", "Si–H 1.60 Å, order 0.47"], "forming": ["Mo–H 1.77 Å, order 0.47", "Si–C 2.49 Å, order 0.29"], "other_bonds_between_the_two": ["Mo–Si 3.24 Å, order 0.16"], "charge_on_the_first_reactants_atoms_e": -0.01, "spin_on_them": 1.92, "structure_Å": "Mo 0.00 0.00 0.00; C -0.28 -2.94 0.81; H -1.07 -3.52 1.29; C 1.11 -3.01 1.09; H 1.57 -3.43 1.99; C 1.81 -2.40 0.04; H 2.89 -2.25 -0.02; C 0.86 -1.97 -0.95; H 1.09 -1.66 -1.97; C -0.44 -2.30 -0.47; H -1.36 -2.32 -1.06; C 1.97 1.05 -0.78; H 2.69 0.52 -1.41; C 1.98 1.10 0.63; H 2.71 0.62 1.29; C 0.86 1.88 1.05; H 0.58 2.11 2.08; C 0.16 2.31 -0.11; H -0.74 2.92 -0.13; C 0.84 1.78 -1.25; H 0.57 1.95 -2.29; H -0.87 0.05 -1.42; H -1.67 0.25 0.06; N -2.31 -1.17 2.81; H -2.95 -1.55 3.49; H -2.73 -0.54 2.14; Si -0.64 -1.49 2.80; H -0.54 -0.39 1.64; N -0.62 -2.93 3.77; H 0.27 -3.34 4.03; H -1.30 -3.65 3.61; N 0.65 -0.67 3.59; H 1.05 0.18 3.24; H 0.92 -0.90 4.53"}]}], "rates": {"whole_spin": "singlet", "°C": [100, 200, 300, 400], "log10_rate_constant_cm3_per_molecule_and_s": {"ωB97M-V": [-47.7, -39.6, -35.5, -32.5], "PW6B95-D3(BJ)": [-51.1, -41.5, -35.4, -32.1], "PBE0-D3(BJ)": [-48.1, -39.2, -34.1, -31.3], "r²SCAN-D4": [-47.2, -38.5, -34.0, -31.3], "range": [3.9, 3.0, 1.5, 1.2]}, "ωB97M-V_log10_chance_per_collision": [-38.1, -30.2, -26.0, -23.1], "ωB97M-V_limited_at_300_°C_by": "a saddle", "ωB97M-V_tunnelling_factor_at_the_highest_saddle": [1.0, 1.0, 1.0, 1.0]}, "doubts": ["Some of these results are doubtful; see the notes after them."], "notes_on_the_results": {"doubts": ["The highest saddle is also held by another of the model's groups (Mo–N 2.24 Å, order 0.43). Unless that is a neighbouring group of the site itself, a surface may not offer it, so the saddle may lie too low.", "The rate is the singlet path's, which the products in their lowest spins can reach only by a change of spin. That crossing wasn't calculated, and can make it far slower, unless they can first form in that spin at little cost."]}, "run_times": ["search over shapes, conformers and spins, with the learned potential OrbMol-v2, 4 runs (11 to 23 atoms): 30 to 127 s each on 4 vCPUs (AMD EPYC, Intel Xeon).", "ωB97X-D3(BJ) relaxations and vibrations, and single points in four functionals, in PySCF, 3 runs (11 to 23 atoms): 147 to 2,501 s each on 8 vCPUs (AMD EPYC).", "ωB97X-D3(BJ) relaxations and vibrations, and single points in four functionals, in PySCF (14 atoms): 1,072 s on 16 vCPUs (AMD EPYC).", "search for a reaction's path, with the learned potential OrbMol-v2, 3 runs (34 atoms): 2,941 to 3,471 s each on 16 vCPUs (AMD EPYC).", "ωB97X-D3(BJ) saddle search and vibrations, and single points in four functionals, in PySCF, 2 runs (34 atoms): 5,631 to 14,376 s each on 16 vCPUs (AMD EPYC, Intel Xeon).", "ωB97X-D3(BJ) relaxation of a complex, its vibrations, and single points in four functionals, in PySCF (34 atoms): 6,891 s on 16 vCPUs (Intel Xeon)."]}